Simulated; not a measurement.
{"subject": "Segregation of Nb to the Σ11 (113)[1-10] symmetric tilt boundary of Ir (fcc)", "series": ["Guests at the Σ11 (113)[1-10] symmetric tilt boundary of Ir (fcc), in which the guest changes", "Nb at the grain boundaries of Ir (fcc), in which the boundary changes", "Nb at the Σ11 (113)[1-10] symmetric tilt boundary of fcc metals, in which the host changes"], "method": "Plane-wave PAW r²SCAN, at a cutoff of 570 eV, with no spin–orbit coupling, zero-point energy or entropy. The periodic cell has 154 sites and one guest for every 0.86 nm² of the boundary, 9.0 Å from its images. Its size is fixed, and its second boundary, whose atoms are held, is 12.9 Å away. The learned potential PET-MAD proposed forms at the boundary from 19 starts. r²SCAN relaxed 4 of those forms, mostly the likeliest to be lowest. The perfect crystal, in a cell of 108 sites, was searched likewise. The starts had the guest both on sites and in holes, and an atom that it replaces goes to the perfect crystal. A guest beside a vacancy wasn't tried, and a large one may lie lower there. Relaxations ran to 0.015 eV/Å, looser than the program's default, on 4 k-points with a Gaussian smearing of 0.25 eV. Each energy is a single point on 28 k-points, at a smearing of 0.15 eV, with a search for lower electronic states, extrapolated to no smearing. In those the program solves a few k-points and interpolates to the rest, which isn't its default, and the search's trials take a coarser mesh. The other cells' meshes are about as dense. The other methods are such single points on r²SCAN's lowest structures, scaled to their own volume of Ir: PBEsol (330 eV, lengths × 0.9959) and RPBE (330 eV, lengths × 1.011). Neighbours are an element's atoms up to 1.25 times as far as its nearest. A segregation energy is a form's energy less that of the guest's lowest form in the perfect crystal, so a negative one means that the boundary binds it. Whether the guest would dissolve or precipitate isn't tested.", "known_errors": "In our tests on 14 cases in metals, twice the area moved the lowest segregation energy by 0.04 eV on average (6% of the mean size, and at most 0.20 eV), and the change in the work of separation by 0.05 eV on average (5% of the mean size, and at most 0.39 eV). Harder searches on other potentials found a form over 0.05 eV lower, in the bulk or at the boundary, in none of 40 random cases, and on the faces in 1 of 40.", "lab_check": "This sort missed its lab check, of segregation energies in metals. Differences between guests' enthalpies in one metal were off by 0.43 eV, or 139% of their measured size. The median of three of our higher-energy boundaries stood for a polycrystal. Ours is the lowest site's energy at 0 K, while a measurement is made hot, and averages over many sites.", "clean_boundary": {"method": "r²SCAN", "crystal": "fcc", "sigma": 11, "disorientation_deg": 50.48, "energy_J_m2": 0.605, "excess_volume_A": 0.13, "work_of_separation_J_m2": 5.66, "roomiest_hole_radius_A": 2.08, "roomiest_hole_radius_in_the_bulk_A": 1.92, "repeat_in_coincidence_cells": 1, "found_by": "A search of 2,755 trials on interatomic potentials, ranked by the learned PET-MAD, varied the grains' slide, the boundary's number of atoms and its repeat, at the crystal's composition. r²SCAN relaxed the lowest candidates, and this is the lowest of those that ended soundly, or the simplest that ties with it."}, "in_the_perfect_crystal": [{"form": "in place of Ir", "r²SCAN": {"site_without_the_guest": {"neighbours": "12 Ir at a mean 2.72 Å", "Voronoi_volume_A3": 14.2}, "guest_to_neighbours_A": {"Ir": [2.72, 2.72, 2.72, 2.72, 2.72, 2.72, 2.72, 2.72, 2.72, 2.72, 2.72, 2.72]}, "guest_Voronoi_volume_A3": 14.2, "largest_move_of_the_host_A": 0.03, "guest_Bader_charge_e": 1.64}}], "at_the_boundary": [{"form": "in place of Ir, on the plane (the roomiest site)", "such_places_per_nm2": 8.16, "r²SCAN": {"site_without_the_guest": {"neighbours": "12 Ir at a mean 2.75 Å", "Voronoi_volume_A3": 15.0}, "guest_to_neighbours_A": {"Ir": [2.73, 2.73, 2.74, 2.74, 2.74, 2.74, 2.77, 2.77, 2.78, 2.79, 2.79, 2.79]}, "guest_Voronoi_volume_A3": 15.1, "largest_move_of_the_host_A": 0.04, "guest_Bader_charge_e": 1.64, "segregation_energy_eV": -0.09}}, {"form": "in place of Ir, 2.3 Å from the plane", "such_places_per_nm2": 16.32, "r²SCAN": {"site_without_the_guest": {"neighbours": "12 Ir at a mean 2.72 Å", "Voronoi_volume_A3": 14.3}, "guest_to_neighbours_A": {"Ir": [2.66, 2.67, 2.67, 2.72, 2.72, 2.74, 2.74, 2.75, 2.75, 2.76, 2.76, 2.77]}, "guest_Voronoi_volume_A3": 14.3, "largest_move_of_the_host_A": 0.04, "guest_Bader_charge_e": 1.63, "segregation_energy_eV": -0.05}}, {"form": "in place of Ir, 1.3 Å from the plane", "such_places_per_nm2": 16.32, "r²SCAN": {"site_without_the_guest": {"neighbours": "11 Ir at a mean 2.70 Å", "Voronoi_volume_A3": 14.6}, "guest_to_neighbours_A": {"Ir": [2.55, 2.69, 2.69, 2.69, 2.71, 2.71, 2.73, 2.73, 2.77, 2.77, 2.8]}, "guest_Voronoi_volume_A3": 14.8, "largest_move_of_the_host_A": 0.04, "guest_Bader_charge_e": 1.63, "segregation_energy_eV": 0.02}}, {"form": "in place of Ir, 3.6 Å from the plane (the tightest site)", "such_places_per_nm2": 16.32, "r²SCAN": {"site_without_the_guest": {"neighbours": "12 Ir at a mean 2.71 Å", "Voronoi_volume_A3": 14.1}, "guest_to_neighbours_A": {"Ir": [2.68, 2.68, 2.71, 2.71, 2.72, 2.72, 2.72, 2.73, 2.73, 2.73, 2.74, 2.74]}, "guest_Voronoi_volume_A3": 14.2, "largest_move_of_the_host_A": 0.04, "guest_Bader_charge_e": 1.63, "segregation_energy_eV": 0.07}}], "lowest_form": {"segregation_energy_eV": {"r²SCAN": -0.09, "PBEsol": -0.12, "RPBE": -0.09}, "agreement": "The methods agree on the sign. In r²SCAN, PBEsol and RPBE the boundary binds the guest. They span 0.03 eV, or 25% of the largest."}, "cohesion": {"method": "The cell is parted at the weakest cut that was found for the clean boundary (others may be as weak) by 13 Å of vacuum, with a dipole correction, and relaxed. The change in the work of separation is the guest's energy on the faces less that in its lowest form at the boundary (Rice and Wang's measure), so a positive one strengthens it and a negative one embrittles it. This is ideal brittle parting, with no plasticity, and it matters only as far as the guest gathers there. r²SCAN relaxed 3 of the potential's forms on the faces.", "lab_check": "This sort passed its lab check, of the sign of a guest's effect on cohesion in metals. Most of those measurements are loose, and the size of the change is unchecked.", "with_the_guest_in_its_lowest_form_on_or_just_under_either_face": {"form": "in place of Ir, 2.1 Å beneath the outermost plane of a face", "r²SCAN": {"site_without_the_guest": {"neighbours": "12 Ir at a mean 2.70 Å", "Voronoi_volume_A3": 13.9}, "guest_to_neighbours_A": {"Ir": [2.59, 2.59, 2.7, 2.7, 2.7, 2.71, 2.71, 2.74, 2.74, 2.76, 2.76, 2.8]}, "guest_Voronoi_volume_A3": 14.0, "largest_move_of_the_host_A": 0.06, "guest_Bader_charge_e": 1.65, "change_in_work_function_eV": -0.06, "segregation_energy_eV": -0.02}, "change_in_work_of_separation_eV_per_guest": {"r²SCAN": 0.07, "PBEsol": 0.08, "RPBE": 0.06}, "at_this_coverage": {"r²SCAN": {"J_m2": 0.01, "percent_of_the_clean_work": 0.2}}, "agreement": "The methods agree on the sign. In r²SCAN, PBEsol and RPBE it raises the work of separation of the boundary. They span 0.02 eV, or 25% of the largest."}, "with_the_guest_left_where_that_cut_finds_it": {"form": "in place of Ir, in the outermost plane of a face", "r²SCAN": {"site_without_the_guest": {"neighbours": "7 Ir at a mean 2.64 Å"}, "guest_to_neighbours_A": {"Ir": [2.62, 2.62, 2.62, 2.7, 2.7, 2.78, 2.78]}, "largest_move_of_the_host_A": 0.08, "guest_Bader_charge_e": 1.44, "change_in_work_function_eV": -0.36, "segregation_energy_eV": 0.33}, "change_in_work_of_separation_eV_per_guest": {"r²SCAN": 0.42, "PBEsol": 0.37, "RPBE": 0.51}, "at_this_coverage": {"r²SCAN": {"J_m2": 0.08, "percent_of_the_clean_work": 1.4}}, "agreement": "The methods agree on the sign. In r²SCAN, PBEsol and RPBE it raises the work of this parting, which isn't the easiest. They span 0.14 eV, or 27% of the largest."}}, "structure": {"about": "The lowest form at the boundary, relaxed in r²SCAN, in Å, from the guest outwards. The boundary is normal to z.", "cell": [[9.516, -4.509, 0.0], [0.0, 9.017, 0.0], [0.0, 0.0, 25.764]], "atoms": "Nb 0.00 0.00 0.00; Ir 1.36 -0.39 -2.34; Ir 1.36 -0.39 2.34; Ir 2.74 0.06 0.00; Ir -2.74 0.06 0.00; Ir -1.36 -0.39 2.34; Ir -1.36 -0.39 -2.34; Ir 0.00 -2.45 -1.29; Ir 0.00 -2.45 1.29; Ir -1.34 2.07 1.29; Ir 1.34 2.07 -1.29; Ir 1.35 2.07 1.29; Ir -1.35 2.07 -1.29; Ir 2.71 -2.42 -1.29; Ir 2.71 -2.43 1.29; Ir -2.71 -2.43 1.29; Ir -2.71 -2.42 -1.29; Ir 0.00 1.64 3.56; Ir 0.00 1.65 -3.56; Ir 1.36 -4.47 0.00; Ir 4.07 -0.39 -2.35; Ir 4.07 -0.39 2.34; Ir 0.00 4.08 2.37; Ir -4.08 -0.39 2.34; Ir 0.00 4.08 -2.37; Ir -4.08 -0.39 -2.35; Ir -1.36 4.54 0.00; Ir 4.07 2.08 -1.29; Ir -4.07 2.07 1.29; Ir 4.07 2.07 1.29; Ir -4.08 2.08 -1.29; Ir 1.36 -2.85 -3.56; Ir 1.36 -2.85 3.56; Ir -1.36 -2.85 -3.56; Ir -1.36 -2.85 3.56; Ir 0.00 -0.79 -4.70; Ir 0.00 -0.80 4.70; Ir 2.71 1.66 3.56; Ir 2.71 1.66 -3.56; Ir -2.72 1.66 3.56; Ir -2.72 1.66 -3.56; Ir -2.74 4.14 2.36; Ir -2.74 4.14 -2.36; Ir 2.73 -0.80 4.72; Ir 2.73 -0.80 -4.72; Ir -2.74 -0.80 -4.72; Ir -2.74 -0.80 4.72; Ir 4.04 -4.47 0.00; Ir 2.73 -4.88 -2.36; Ir 2.73 -4.88 2.36; Ir -4.05 4.55 0.00; Ir 4.08 -2.85 -3.56; Ir 4.08 -2.85 3.56; Ir 1.36 3.71 4.70; Ir 1.36 3.71 -4.70; Ir -1.36 3.71 4.70; Ir -1.36 3.71 -4.70; Ir 1.36 1.25 -5.87; Ir 1.36 1.25 5.87; Ir -1.36 1.25 5.87; Ir -1.36 1.25 -5.87; Ir 0.00 -3.26 -5.86; Ir 0.00 -3.26 5.86; Ir -4.08 3.71 4.70; Ir -4.08 3.71 -4.70; Ir 2.71 -3.26 -5.87; Ir 2.72 -3.26 5.87; Ir 1.36 -1.21 7.02; Ir -1.36 -1.21 -7.02; Ir 1.36 -1.21 -7.02; Ir -1.36 -1.21 7.02; Ir 4.08 1.25 -5.87; Ir 4.08 1.25 5.87; Ir -4.08 1.25 5.87; Ir -4.08 1.25 -5.87; Ir 0.00 3.30 7.02; Ir 0.00 3.30 -7.02; Ir 4.08 -5.31 -4.70; Ir 4.08 -5.31 4.70; Ir -4.08 6.17 3.56; Ir -4.08 6.17 -3.56; Ir 4.08 -1.21 -7.02; Ir 4.08 -1.21 7.02; Ir -4.08 -1.21 7.02; Ir -4.08 -1.21 -7.02; Ir -2.72 3.30 7.02; Ir -2.72 3.30 -7.02; Ir 0.00 0.83 -8.19; Ir 0.00 0.83 8.19; Ir -2.72 5.76 5.87; Ir -2.72 5.76 -5.87; Ir 2.71 0.84 -8.19; Ir 2.72 0.83 8.19; Ir -2.72 0.83 8.19; Ir -2.72 0.84 -8.19; Ir 1.35 -3.67 -8.19; Ir -1.36 -3.67 -8.19; Ir -1.36 -3.68 8.19; Ir 1.36 -3.68 8.19; Ir 2.72 -5.72 7.02; Ir 2.72 -5.72 -7.02; Ir 0.00 -1.62 -9.33; Ir 0.00 -1.62 9.33; Ir 2.71 -1.62 -9.33; Ir 2.72 -1.62 9.33; Ir -2.72 -1.62 -9.33; Ir -2.72 -1.62 9.33; Ir 1.36 2.89 9.33; Ir 1.36 2.89 -9.33; Ir -1.36 2.89 9.33; Ir -1.36 2.89 -9.33; Ir 4.07 -3.67 -8.19; Ir 4.08 -3.68 8.19; Ir -4.08 2.89 9.33; Ir -4.09 2.89 -9.33; Ir -4.08 5.34 8.19; Ir -4.08 5.34 -8.19; Ir 1.36 0.43 -10.54; Ir -1.36 0.43 -10.54; Ir 1.36 0.43 10.54; Ir -1.36 0.43 10.54; Ir 0.00 -4.08 10.54; Ir 0.00 -4.08 -10.54; Ir -4.08 0.43 -10.54; Ir 4.08 0.43 -10.54; Ir 4.08 0.43 10.54; Ir -4.08 0.43 10.54; Ir 2.72 -4.08 -10.54; Ir 2.72 -4.08 10.54; Ir 1.36 -2.04 -11.59; Ir -1.36 -2.04 -11.59; Ir 1.36 -2.04 11.59; Ir -1.36 -2.04 11.59; Ir 0.00 2.47 -11.59; Ir 0.00 2.47 11.59; Ir 4.08 -6.13 -9.33; Ir 4.08 -6.13 9.33; Ir -2.72 4.94 -10.54; Ir -2.72 4.94 10.54; Ir 2.72 2.47 -11.59; Ir 2.72 2.47 11.59; Ir -2.72 2.47 -11.59; Ir -2.72 2.47 11.59; Ir 4.08 -2.04 -11.59; Ir 4.08 -2.04 11.59; Ir -4.08 -2.04 -11.59; Ir -4.08 -2.04 11.59; Ir 0.00 -0.01 -12.88; Ir 2.72 -0.01 -12.88; Ir -2.72 -0.01 -12.88; Ir -1.36 4.50 -12.88; Ir 1.36 -4.52 -12.88; Ir -4.08 4.50 -12.88; Ir 4.08 -4.52 -12.88"}, "run_times": ["relaxations with the learned potential PET-MAD, which propose the guest's sites, 3 runs (108 to 154 atoms): 103 to 152 s each on 16 vCPUs (AMD EPYC, Intel Xeon).", "r²SCAN relaxation, 4 runs (108 to 109 atoms): 135 to 744 s each on 8 vCPUs (AMD EPYC, Intel Xeon).", "r²SCAN single point, with a search for lower electronic states, in the DFT code, 6 runs (108 to 154 atoms): 302 to 1,807 s each on 16 vCPUs (AMD EPYC).", "PBEsol stresses of the perfect crystal, for its lattice, in the DFT code (1 atoms): 5 s on 16 vCPUs (AMD EPYC).", "PBEsol single point, with a search for lower electronic states, in the DFT code, 2 runs (108 atoms): 139 to 460 s each on 8 vCPUs (AMD EPYC, Intel Xeon).", "RPBE stresses of the perfect crystal, for its lattice, in the DFT code (1 atoms): 5 s on 16 vCPUs (AMD EPYC).", "RPBE single point, with a search for lower electronic states, in the DFT code, 2 runs (108 atoms): 145 to 365 s each on 8 vCPUs (AMD EPYC, Intel Xeon).", "r²SCAN relaxation, 5 runs (154 atoms): 15 to 23 s each on one H100.", "r²SCAN relaxation, 5 runs (154 atoms): 191 to 544 s each on 16 vCPUs (AMD EPYC, AMD EPYC 9755, Intel Xeon).", "r²SCAN single point, with a search for lower electronic states, in the DFT code, 4 runs (154 atoms): 69 to 135 s each on one H100.", "PBEsol single point, with a search for lower electronic states, in the DFT code, 3 runs (154 atoms): 25 to 41 s each on one H100.", "PBEsol single point, with a search for lower electronic states, in the DFT code (154 atoms): 652 s on 16 vCPUs (AMD EPYC).", "RPBE single point, with a search for lower electronic states, in the DFT code, 3 runs (154 atoms): 25 to 35 s each on one H100.", "RPBE single point, with a search for lower electronic states, in the DFT code (154 atoms): 777 s on 16 vCPUs (AMD EPYC).", "r²SCAN relaxation (154 atoms): 16 s on one H200.", "r²SCAN single point, with a search for lower electronic states, in the DFT code (154 atoms): 114 s on one H200.", "PBEsol single point, with a search for lower electronic states, in the DFT code (154 atoms): 40 s on one H200.", "RPBE single point, with a search for lower electronic states, in the DFT code (154 atoms): 35 s on one H200."]}